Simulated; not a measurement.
{"material": "Pm-3m ScAl₃(100) on F-43m YNiBi(100)", "family": "metals on semiconductors and insulators", "design": {"substrate": "YNiBi", "film": "ScAl3", "fit": 1}, "method": "One abrupt interface between two stoichiometric slabs in vacuum, at 0 K, with the film strained to the substrate. Indices are on the axes of each space group's standard setting. Each crystal was relaxed beforehand in r²SCAN+rVV10 in VASP. The learned potential PET-MAD ranked its faces and endings, and with D3 chose the arrangement, and but for magnetic metals and some other magnets set the film's thinning and inner displacements and each slab's far face, which DFT holds as they are. r²SCAN+rVV10 in our DFT code (PAW, 480 eV, dipole correction) relaxed up to 6 Å on each side of the interface, and the same atoms of each slab alone, for up to three pairs of endings. The values are those of the pair with the highest work of separation less the cost of its two cuts, which is the potential's less what the bare slabs gain in DFT. Band edges are those of the unstrained bulk crystals in HSE06, plus any spin–orbit shift from r²SCAN in VASP, lined up by the atoms' potentials in each slab's middle, and followed to the interface along any field there.", "check_against_measurements": {"summary": "The barriers were compared with published measurements on 249 pairs, whatever face was measured and with a pair's two barriers related by its measured gap, and were 0.45 eV off for electrons and 0.53 for holes (root mean square), with the largest misses on wide gaps. Their differences between two substrates under one metal beat predicting none, though for electrons only narrowly without the gaps of over 5 eV, but those between two metals on one substrate didn't: they were 0.44 eV off against 0.38, though 70% of those measured at 0.2 eV or more had the right sign. The works were compared with those of 62 pairs, mostly from liquid drops on ceramics or glass and then raised by 28% (the median by which the solid metals' calculated surface energies exceed their liquids' measured surface tensions), and were 0.76 J/m² too high on average, most of all on nitrides, SiC and diamond, and their differences were worse than predicting none (1.04 against 0.54 J/m²). The dipole is unchecked. Where two metals' barriers were calculated to differ by 0.65 eV or more, the measured difference was typically a third of that, so a ranking of metals is the calculation's, and may not hold in real contacts. The 25 electron barriers that were calculated at 0.6 eV or less, with 1.5 eV or more for holes, were 0.5 eV too low on average. About a fifth of the library was added after this comparison: most of its magnets, ordered alloys and semimetals, every crystal of over 24 atoms, and those with Pr, Nd or a noble gas. Eleven electron barriers with those metals, seven of them Cr's, were then 0.77 eV off, or 0.43 without Cr on BN, which was 2.2 eV too low. Three more were stopped unfinished.", "properties": {"electron barrier": {"bar": "missed, with an error in a change of substrate of 0.63 eV, against a bar of 0.40 and 1.31 for predicting no change", "least_change_taken_as_resolved": "0.65 eV"}, "hole barrier": {"bar": "missed, with an error in a change of substrate of 0.80 eV, against a bar of 0.40 and 1.71 for predicting no change", "least_change_taken_as_resolved": "0.8 eV"}}, "failed": {"a barrier's change between two metals on one substrate": "an error of 0.44 eV, against a bar of 0.40 and 0.38 for predicting no change", "work of separation": "an error in a change of 1.04 J/m², against a bar of 0.45 and 0.54 for predicting no change"}}, "known_limit": "Against measurements of liquid metals on crystals with a gap, this method's works of separation did worse than predicting no change. They are those of ideal, clean faces, and can be many times the measured ones, above all on diamond, SiC and nitrides. Our DFT code often warns that a k-mesh, which is shifted off Γ, lacks the crystal's symmetry. For 107 bulk crystals with that warning, the HSE06 gaps were within 0.1 eV of VASP's. Its effect on the slabs is untested.", "warnings": ["Spin–orbit coupling may close or invert YNiBi's gap, which these edges don't allow for, so they may be out by a few tenths of an eV.", "Nothing tests how far the two crystals would react in time, or whether this interface could be grown. Other faces, endings or oxygen contents can give very different values."], "caution": "Some of these results are doubtful; see the notes after them.", "substrate": {"formula": "YNiBi", "space_group": "F-43m", "lattice_lengths_A": [6.427, 6.427, 6.427], "face": "(100)", "cells_in_the_ending": 2, "outer_planes_before_relaxing": "Ni, Y₂Bi₂ at 1.6 Å", "on_the_relaxed_bare_face": "each element's outermost atom lies at a depth of 0.0 Å for Ni, 1.0 Å for Bi and 1.2 Å for Y", "hse06_gap_eV": 0.22, "r2scan_rvv10_gap_without_spin_orbit_coupling_eV": 0.3, "spin_orbit_coupling_included": true, "bare_ionisation_energy_eV": 3.67, "bare_electron_affinity_eV": 3.45}, "film": {"formula": "ScAl3", "space_group": "Pm-3m", "lattice_lengths_A": [4.079, 4.079, 4.079], "face": "(100)", "cells_in_the_ending": 1, "outer_planes_before_relaxing": "Al₂, ScAl at 2.0 Å", "on_the_relaxed_bare_face": "each element's outermost atom lies at a depth of 0.0 Å for Al and 2.1 Å for Sc", "note": "The lattice lengths are the unstrained crystal's, and the bare levels the strained film's.", "bare_work_function_eV": 4.43}, "fit": "5 cells of ScAl₃(100) on 4 of YNiBi(100), with [02-1] along [01-1], in 82.6 Å² and 144 atoms; the film is strained by −0.4% and −0.4% in the plane and +0.5% along its normal", "values": {"electron_barrier_eV": 0.21, "hole_barrier_eV": 0.01, "work_of_separation_J_per_m2": 2.39, "shortest_distance_across_A": 2.38, "interface_dipole_eV": 0.77}, "standard_errors": {}, "definitions": {"electron_barrier_eV": "The substrate's conduction edge less the Fermi level.", "hole_barrier_eV": "The Fermi level less the substrate's valence edge.", "work_of_separation_J_per_m2": "The energy to part the interface into two relaxed slabs, with the film still strained.", "shortest_distance_across_A": "The shortest distance between an atom of the substrate and one of the film.", "interface_dipole_eV": "How far joining raises the film's levels against the substrate's, from where a common vacuum level puts them."}, "search": ["the learned potential PET-MAD, with D3's dispersion, relaxed 32 placings of 2 pairs of endings, and has a work of separation of 2.50 J/m² for this one", "YNiBi(100) is made neutral by a partly filled outer plane, and ends, before relaxing and in 2 cells of its face, in Ni, Y₂Bi₂ at 1.6 Å", "ScAl₃ ends, before relaxing and in one cell of its face, in Al₂, ScAl at 2.0 Å"], "other_endings": ["in the same DFT with ScAl₃ ending in ScAl, Al₂ at 2.0 Å, which ranks 0.37 J/m² behind: electron barrier 0.18 eV, hole barrier 0.04 eV, dipole +0.12 eV and work of separation 1.99 J/m², with a bare work function of 3.76 eV for ScAl₃ and Al–Ni nearest across (its joined cell's furthest atom, of Sc, moved 0.19 Å)"], "bonding": "shortest distance across 2.38 Å (Al–Ni, the film's atom first); contacts within 1.17 times their covalent radii and 0.7 Å of both atoms' shortest: Al–Ni 9.7 per nm² at 2.38–2.46 Å, Al–Y 9.7 per nm² at 3.05–3.47 Å", "structure": {"cell_A": [[0.0, 9.09, 0.0], [-9.09, 0.0, 0.0], [0.0, 0.0, 48.0]], "symbols": "Ni Y Bi Y Bi Ni Ni Y Bi Y Bi Ni Ni Y Bi Y Bi Ni Ni Y Bi Y Bi Ni Ni Y Bi Y Bi Ni Ni Y Bi Y Bi Ni Ni Y Bi Y Bi Ni Ni Y Bi Y Bi Ni Ni Y Bi Y Bi Ni Ni Y Bi Y Bi Ni Ni Y Bi Y Bi Ni Ni Y Bi Y Bi Ni Ni Y Bi Y Bi Ni Ni Y Bi Y Bi Ni Sc Al Al Al Sc Al Al Al Sc Al Al Al Sc Al Al Al Sc Al Al Al Sc Al Al Al Sc Al Al Al Sc Al Al Al Sc Al Al Al Sc Al Al Al Sc Al Al Al Sc Al Al Al Sc Al Al Al Sc Al Al Al Sc Al Al Al", "substrate_atoms": 84, "positions_from_the_learned_potential_A": [[-2.27, 4.55, 7.19], [-4.57, 4.55, 8.42], [-2.27, 2.24, 8.28], [-9.07, 4.55, 8.42], [-6.82, 2.32, 8.28], [-9.09, 6.82, 9.97], [-9.09, 2.28, 9.97], [-2.27, 6.82, 11.55], [-0.0, 4.55, 11.59], [-2.27, 2.28, 11.55], [-0.0, 0.0, 11.59], [-2.27, 4.54, 13.17], [-6.82, 4.54, 13.17], [-4.54, 4.54, 14.78], [-2.27, 2.27, 14.78], [0.0, 4.54, 14.78], [-6.82, 2.27, 14.78], [0.0, 6.82, 16.39], [0.0, 2.27, 16.39], [-2.27, 6.82, 17.99], [0.0, 4.54, 17.99], [-2.27, 2.27, 17.99], [0.0, 0.0, 17.99], [-2.27, 4.54, 19.6], [-6.82, 4.54, 19.6], [-4.54, 4.54, 21.21], [-2.27, 2.27, 21.21], [0.0, 4.54, 21.21], [-6.82, 2.27, 21.21], [0.0, 6.82, 22.81], [0.0, 2.27, 22.81], [-2.28, 6.82, 24.39], [-0.01, 4.55, 24.44], [-2.27, 2.26, 24.4], [-9.08, 9.08, 24.44], [-2.28, 4.53, 26.02], [-6.82, 4.53, 26.02], [-0.08, 8.88, 27.72], [-2.12, 2.32, 27.63], [-9.02, 4.75, 27.72], [-6.98, 2.22, 27.63], [-0.0, 2.27, 29.38], [-6.82, 0.01, 7.19], [-0.02, 0.01, 8.42], [-6.82, 6.78, 8.28], [-4.52, 0.01, 8.42], [-2.27, 6.87, 8.28], [-4.54, 2.28, 9.97], [-4.54, 6.82, 9.97], [-6.82, 2.27, 11.55], [-4.55, 0.0, 11.59], [-6.82, 6.82, 11.55], [-4.55, 4.55, 11.59], [-6.82, 0.0, 13.17], [-2.27, 0.0, 13.17], [0.0, 0.0, 14.78], [-6.82, 6.82, 14.78], [-4.54, 0.0, 14.78], [-2.27, 6.82, 14.78], [-4.54, 2.27, 16.39], [-4.54, 6.82, 16.39], [-6.82, 2.27, 17.99], [-4.54, 0.0, 17.99], [-6.82, 6.82, 17.99], [-4.54, 4.54, 17.99], [-6.82, 0.0, 19.6], [-2.27, 0.0, 19.6], [0.0, 0.0, 21.21], [-6.82, 6.82, 21.21], [-4.54, 0.0, 21.21], [-2.27, 6.82, 21.21], [-4.54, 2.27, 22.81], [-4.54, 6.82, 22.81], [-6.82, 2.28, 24.4], [-4.55, 0.01, 24.45], [-6.82, 6.81, 24.39], [-4.54, 4.53, 24.45], [-6.82, 0.01, 26.02], [-2.27, 0.01, 26.02], [-4.62, 4.33, 27.76], [-6.69, 6.86, 27.56], [-4.47, 0.21, 27.76], [-2.4, 6.77, 27.56], [-4.54, 6.81, 29.14], [-1.81, 5.9, 40.79], [-8.18, 5.0, 40.81], [-9.09, 6.81, 38.77], [-0.9, 4.09, 38.77], [-1.81, 5.9, 36.7], [-8.18, 4.99, 36.7], [-9.09, 6.81, 34.67], [-0.9, 4.07, 34.66], [-1.8, 5.89, 32.66], [-8.18, 5.01, 32.6], [-0.0, 6.81, 30.44], [-0.92, 4.16, 30.58], [-7.27, 7.72, 40.79], [-4.54, 6.81, 40.81], [-5.45, 8.63, 38.77], [-6.36, 5.9, 38.77], [-7.27, 7.72, 36.7], [-4.54, 6.81, 36.7], [-5.45, 8.64, 34.66], [-6.36, 5.89, 34.65], [-7.28, 7.73, 32.66], [-4.54, 6.81, 32.58], [-5.46, 8.57, 30.58], [-6.35, 5.91, 30.5], [-9.09, 2.27, 40.79], [-6.36, 1.36, 40.81], [-7.27, 3.18, 38.77], [-8.18, 0.45, 38.77], [-9.09, 2.26, 36.7], [-6.36, 1.35, 36.7], [-7.27, 3.17, 34.65], [-8.18, 0.45, 34.66], [-9.09, 2.27, 32.61], [-6.36, 1.35, 32.54], [-7.27, 3.32, 30.51], [-8.17, 0.37, 30.58], [-5.45, 4.09, 40.79], [-2.72, 3.18, 40.81], [-3.63, 5.0, 38.77], [-4.54, 2.27, 38.77], [-5.45, 4.08, 36.7], [-2.72, 3.17, 36.7], [-3.63, 4.98, 34.65], [-4.54, 2.26, 34.66], [-5.47, 4.04, 32.63], [-2.73, 3.18, 32.53], [-3.63, 5.05, 30.58], [-4.55, 2.26, 30.47], [-3.63, 0.45, 40.79], [-0.9, 8.63, 40.81], [-1.81, 1.36, 38.77], [-2.72, 7.72, 38.77], [-3.63, 0.45, 36.7], [-0.91, 8.63, 36.7], [-1.81, 1.36, 34.65], [-2.73, 7.72, 34.65], [-3.62, 0.49, 32.64], [-0.91, 8.61, 32.6], [-1.82, 1.21, 30.51], [-2.74, 7.71, 30.51]], "relaxed_positions_A": [[-2.27, 4.55, 7.19], [-4.57, 4.55, 8.42], [-2.27, 2.24, 8.28], [-9.07, 4.55, 8.42], [-6.82, 2.32, 8.28], [-9.09, 6.82, 9.97], [-9.09, 2.28, 9.97], [-2.27, 6.82, 11.55], [-0.0, 4.55, 11.59], [-2.27, 2.28, 11.55], [-0.0, 0.0, 11.59], [-2.27, 4.54, 13.17], [-6.82, 4.54, 13.17], [-4.54, 4.54, 14.78], [-2.27, 2.27, 14.78], [0.0, 4.54, 14.78], [-6.82, 2.27, 14.78], [0.0, 6.82, 16.39], [0.0, 2.27, 16.39], [-2.27, 6.82, 17.99], [0.0, 4.54, 17.99], [-2.27, 2.27, 17.99], [0.0, 0.0, 17.99], [-2.27, 4.54, 19.6], [-6.82, 4.54, 19.6], [-4.54, 4.54, 21.21], [-2.27, 2.27, 21.21], [0.0, 4.54, 21.21], [-6.82, 2.27, 21.21], [0.0, 6.82, 22.81], [0.0, 2.27, 22.81], [-2.28, 6.81, 24.38], [-0.0, 4.55, 24.44], [-2.26, 2.27, 24.4], [-9.09, 9.08, 24.44], [-2.27, 4.52, 26.04], [-6.83, 4.55, 26.02], [-0.08, 8.88, 27.72], [-2.12, 2.28, 27.59], [-9.01, 4.74, 27.72], [-6.97, 2.26, 27.59], [-0.0, 2.27, 29.36], [-6.82, 0.01, 7.19], [-0.02, 0.01, 8.42], [-6.82, 6.78, 8.28], [-4.52, 0.01, 8.42], [-2.27, 6.87, 8.28], [-4.54, 2.28, 9.97], [-4.54, 6.82, 9.97], [-6.82, 2.27, 11.55], [-4.55, 0.0, 11.59], [-6.82, 6.82, 11.55], [-4.55, 4.55, 11.59], [-6.82, 0.0, 13.17], [-2.27, 0.0, 13.17], [0.0, 0.0, 14.78], [-6.82, 6.82, 14.78], [-4.54, 0.0, 14.78], [-2.27, 6.82, 14.78], [-4.54, 2.27, 16.39], [-4.54, 6.82, 16.39], [-6.82, 2.27, 17.99], [-4.54, 0.0, 17.99], [-6.82, 6.82, 17.99], [-4.54, 4.54, 17.99], [-6.82, 0.0, 19.6], [-2.27, 0.0, 19.6], [0.0, 0.0, 21.21], [-6.82, 6.82, 21.21], [-4.54, 0.0, 21.21], [-2.27, 6.82, 21.21], [-4.54, 2.27, 22.81], [-4.54, 6.82, 22.81], [-6.83, 2.27, 24.4], [-4.54, 0.02, 24.46], [-6.81, 6.82, 24.38], [-4.55, 4.53, 24.46], [-6.82, 0.02, 26.04], [-2.26, -0.01, 26.02], [-4.61, 4.32, 27.77], [-6.69, 6.85, 27.53], [-4.48, 0.21, 27.78], [-2.4, 6.77, 27.53], [-4.55, 6.81, 29.13], [-1.82, 5.91, 40.83], [-8.18, 5.0, 40.85], [-9.09, 6.82, 38.82], [-0.91, 4.09, 38.82], [-1.82, 5.9, 36.74], [-8.18, 4.99, 36.75], [-9.09, 6.81, 34.69], [-0.91, 4.08, 34.69], [-1.82, 5.89, 32.69], [-8.19, 5.02, 32.6], [0.0, 6.81, 30.5], [-0.93, 4.15, 30.59], [-7.27, 7.72, 40.83], [-4.54, 6.82, 40.85], [-5.45, 8.63, 38.82], [-6.36, 5.91, 38.82], [-7.27, 7.72, 36.74], [-4.54, 6.81, 36.75], [-5.46, 8.63, 34.7], [-6.36, 5.89, 34.69], [-7.27, 7.73, 32.69], [-4.54, 6.81, 32.59], [-5.45, 8.58, 30.58], [-6.34, 5.92, 30.51], [-9.09, 2.27, 40.83], [-6.36, 1.36, 40.85], [-7.27, 3.18, 38.82], [-8.18, 0.45, 38.82], [-9.09, 2.27, 36.74], [-6.36, 1.36, 36.75], [-7.27, 3.17, 34.68], [-8.18, 0.45, 34.69], [-9.09, 2.27, 32.62], [-6.34, 1.35, 32.54], [-7.28, 3.3, 30.52], [-8.15, 0.38, 30.59], [-5.45, 4.09, 40.83], [-2.72, 3.18, 40.85], [-3.63, 5.0, 38.82], [-4.54, 2.27, 38.82], [-5.45, 4.08, 36.74], [-2.73, 3.17, 36.75], [-3.63, 4.98, 34.7], [-4.54, 2.26, 34.69], [-5.49, 4.06, 32.67], [-2.75, 3.18, 32.54], [-3.64, 5.04, 30.58], [-4.54, 2.27, 30.52], [-3.64, 0.45, 40.83], [-0.91, 8.63, 40.85], [-1.82, 1.36, 38.82], [-2.72, 7.72, 38.82], [-3.64, 0.45, 36.74], [-0.91, 8.63, 36.75], [-1.82, 1.36, 34.68], [-2.73, 7.72, 34.69], [-3.6, 0.47, 32.67], [-0.9, 8.6, 32.6], [-1.81, 1.23, 30.52], [-2.75, 7.7, 30.51]], "largest_force_eV_per_A": 0.009}, "notes_on_the_results": {"warnings": ["YNiBi's bare levels, and so the dipole, are those of its partly filled plane, and may be far from a real surface's. So may the line-up, where the crystals hardly bond."]}, "run_times": ["structure search with the learned potential PET-MAD and D3 (144 atoms): 157 s on 16 vCPUs (Intel Xeon).", "r²SCAN+rVV10 potentials and edges of a bulk crystal in our DFT code (3 atoms): 10 s on 16 vCPUs (AMD EPYC).", "HSE06 band edges of a bulk crystal in our DFT code (3 atoms): 12 s on 16 vCPUs (AMD EPYC).", "r²SCAN+rVV10 relaxation of a slab in our DFT code, 5 runs (60 to 144 atoms): 39 to 512 s each on 16 vCPUs (AMD EPYC, Intel Xeon).", "r²SCAN+rVV10 single point of a slab in our DFT code, 5 runs (60 to 144 atoms): 14 to 473 s each on 16 vCPUs (AMD EPYC, Intel Xeon)."]}